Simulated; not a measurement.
{"series": "Adsorption of the chlorosilanes on AlN(10-10), with one NH₂ on each top Al and one H on each top N", "what_changes": "the number of Cl", "about": "These values are gathered from the members' own records, and the series may have further members that aren't given here. A pair of members is compared in the methods that have both. The methods disagree on it if two put it in opposite orders, each by more than any stated margin, and it's otherwise too close to tell if one is within that margin. Signs are counted likewise. A percentage is null where the mean size is within the margin. Agreement between methods doesn't show that they're right.", "quantities": [{"quantity": "adsorption energy, in eV", "methods_and_checks": ["Plane-wave PAW DFT, with one adsorbate in a periodic slab's cell. A learned potential proposed the poses, r²SCAN+rVV10 relaxed the best, and the other functionals took its lowest structure, which they relaxed again on metals and left as it was elsewhere, so another form may be lower in them. Each value is for the lowest structure found in which the adsorbate stays whole, counted from the clean slab and the free adsorbate, and is negative for binding. A member that reacted in every start, or in effect in its lowest structure, is missing. Reactions weren't searched for and no barrier was calculated, so a member with no remark on a lower product may be only metastable too. Members can also differ in their cell, as each one's coverage shows, and unlike surfaces in their slab's thickness and in how fully they're ended."], "members": [{"member": "SiH4", "note": "1.1 per nm²; no bond to the surface; its class is unchecked against measurements", "r²SCAN+rVV10": -0.26, "rev-vdW-DF2": -0.2, "RPBE-D3": -0.24, "HSE06-D3": -0.32, "ωB97M-V": -0.29}, {"member": "SiH2Cl2", "note": "1.1 per nm²; Si bonded to the surface's N at 1.92 Å, hydrogen-bonded, with 1 Si–Cl bond much stretched; its class is unchecked against measurements; its own record has a doubt", "r²SCAN+rVV10": -1.03, "rev-vdW-DF2": -0.88, "RPBE-D3": -0.91, "HSE06-D3": -1.29, "ωB97M-V": -1.01}, {"member": "SiCl4", "note": "1.1 per nm²; Si bonded to the surface's N at 1.96 Å, hydrogen-bonded; its class is unchecked against measurements", "r²SCAN+rVV10": -1.01, "rev-vdW-DF2": -0.85, "RPBE-D3": -0.91, "HSE06-D3": -1.24, "ωB97M-V": -1.08}], "agreement": {"margin": 0.05, "all methods": {"on_each_member's_sign": {"agree": 3, "disagree": 0}, "on_each_pair's_order": {"agree": 2, "disagree": 0, "too_close_to_tell": 1}}, "rev-vdW-DF2 against r²SCAN+rVV10": {"on_each_member's_sign": {"agree": 3, "disagree": 0}, "on_each_pair's_order": {"agree": 2, "disagree": 0, "too_close_to_tell": 1}, "mean_difference": 0.123, "mean_absolute_difference_as_percent_of_the_mean_size": 16.1, "mean_absolute_difference_in_changes_between_members_as_percent_of_their_mean_size": 13.0}, "RPBE-D3 against r²SCAN+rVV10": {"on_each_member's_sign": {"agree": 3, "disagree": 0}, "on_each_pair's_order": {"agree": 2, "disagree": 0, "too_close_to_tell": 1}, "mean_difference": 0.08, "mean_absolute_difference_as_percent_of_the_mean_size": 10.4, "mean_absolute_difference_in_changes_between_members_as_percent_of_their_mean_size": 13.0}, "HSE06-D3 against r²SCAN+rVV10": {"on_each_member's_sign": {"agree": 3, "disagree": 0}, "on_each_pair's_order": {"agree": 2, "disagree": 0, "too_close_to_tell": 1}, "mean_difference": -0.183, "mean_absolute_difference_as_percent_of_the_mean_size": 23.9, "mean_absolute_difference_in_changes_between_members_as_percent_of_their_mean_size": 26.0}, "ωB97M-V against r²SCAN+rVV10": {"on_each_member's_sign": {"agree": 3, "disagree": 0}, "on_each_pair's_order": {"agree": 2, "disagree": 0, "too_close_to_tell": 1}, "mean_difference": -0.0267, "mean_absolute_difference_as_percent_of_the_mean_size": 5.2, "mean_absolute_difference_in_changes_between_members_as_percent_of_their_mean_size": 11.7}}}]}